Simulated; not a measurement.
{"property": "how strain changes a point defect's energies", "host": "wurtzite ZnO", "formula": "ZnO", "defect": "Al on a site of Zn paired with a vacancy of Zn", "symbol": "Al_Zn–v_Zn", "method": "Plane-wave PAW DFT, in a supercell of 300 sites with one k-point at Γ, Gaussian smearing of 0.01 eV and no symmetry, at 0 K and without vibrations, dispersion or spin–orbit coupling. Each charge starts from its own lowest site, structure and spin, which a search of many sites, rebonded shapes and random moves had found in r²SCAN and HSE06, without strain and with an older build. HSE06 relaxed the atoms to 0.005 eV/Å without strain, and to 0.01 at each strain of the series. DD-r²SCAN, r²SCAN and HSEsol each moved the atoms again, without strain. Each method has its own lattice and elastic constants, and its cutoff's middle is 510 eV in HSE06, 570 eV in DD-r²SCAN, 570 eV in r²SCAN and 570 eV in HSEsol. DD-r²SCAN is a dielectric-dependent global hybrid on r²SCAN, whose 23.1% of exact exchange is the inverse of r²SCAN's optical permittivity. Each relaxed cell was searched for lower electronic states, with an open shell's net spin held. A strained one starts from the unstrained structure and magnetic order, so another form may come lower under strain. Dipoles come from the stress less the perfect supercell's, averaged over the defect's own symmetry. Charged formation energies have Kumagai and Oba's correction, with r²SCAN's static permittivity and its slope in the strain. Their dipoles take the band edge's own slope, in place of the program's estimated offset.", "known_error": "Against measurements, and as a share of their mean size, HSE06 missed the volumes of 12 dopants in Si, Ge, GaAs and diamond by 20% on average, the pressure shifts of 16 levels in Si, Ge, GaAs and InP by 19%, and the traceless dipoles of 6 defects in Si and diamond by 26%, with every clear sign right. Most of those levels' shifts are largely the band's own. No other host was checked, and so no oxide or nitride.", "definitions": "Strain and stress are positive in tension. The conventional cell's a lies along x and its b in the plane of x and y, and tensors are listed as xx, yy, zz, yz, xz and xy. The elastic dipole is minus the formation energy's slope in the strain, with the atoms' chemical potentials fixed. The relaxation volume is that energy's slope in the pressure, where 1 Å³ is 6.24 meV/GPa. It's the crystal's change of volume at a fixed number of sites. An atom's listed neighbours are only its nearest, and may leave out bonds that are over about a tenth longer. So these volumes and the series leave out the new site that a vacancy's atom may take elsewhere, which its formation volume and enthalpy would include. A charged defect's values depend on where its electrons go, and have the Fermi level tied to the valence band's top unless they name the conduction band. Where a strain splits either edge, dipoles and slopes take its mean, while the series takes the highest valence state and the lowest conduction one. Under biaxial strain the crystal is a film on the named plane with a free face, and under uniaxial stress a bar along the named direction with free sides, both by linear elasticity. Slopes are for the printed orientation under each equivalent plane or direction. The series takes at each sign the one that lowers the energy most, as if the defect could turn. Each charge is oriented and turned by itself, so the difference of two charges' printed slopes needn't be a level's. The values hold only for the printed form and its copies under the host's symmetry. Any form on an unlike site or along an unlike bond (basal instead of along c, or the reverse) wasn't strained, though it can lie close in energy and have slopes of the other sign.", "notes": ["r²SCAN has no value for the charge +1, since its spin was shared out differently.", "r²SCAN has no value for the charge 0, since its spin was shared out differently."], "host_crystal": {"space_group": "P6_3mc", "a_b_c_Å": {"HSE06": [3.249, 3.249, 5.221], "DD-r²SCAN": [3.226, 3.226, 5.176], "r²SCAN": [3.236, 3.236, 5.211], "HSEsol": [3.215, 3.215, 5.167]}, "volume_per_atom_Å3": {"HSE06": 11.94, "DD-r²SCAN": 11.66, "r²SCAN": 11.81, "HSEsol": 11.57}, "bulk_modulus_GPa": {"HSE06": 145, "DD-r²SCAN": 158, "r²SCAN": 150, "HSEsol": 158}, "elastic_constants_in_HSE06_GPa": {"C11": 213, "C12": 121, "C13": 105, "C33": 219, "C44": 43, "C66": 46}, "band_gap_eV": {"HSE06": 2.52, "DD-r²SCAN": 3.41, "r²SCAN": 1.26, "HSEsol": 2.48}, "gap_under_pressure_meV_per_GPa": {"HSE06": 16.1, "DD-r²SCAN": 15.4, "r²SCAN": 10.3, "HSEsol": 14.6}, "dipole_to_add_per_unit_charge_for_the_conduction_band_in_HSE06_eV": [1.6, 1.6, 3.6, 0.0, 0.0, 0.0]}, "states": [{"charge": 1, "net_spin_μB": 2, "structure_in_HSE06": {"point_group_within_0.04_Å": "m", "in_words": "One Al has 4 O at 1.74 to 1.81 Å, and lies on a site of Zn, which in the perfect crystal has 4 neighbours at a mean 1.98 Å. A site of Zn, which in the perfect crystal has 4 neighbours at a mean 1.98 Å, is empty, with 1 O at 2.03 Å and 3 O at 2.27 to 2.28 Å from its middle. The host's other largest moves are O by 0.33 Å. The largest moments, in μB, are 0.82 on O and 0.82 on O.", "nearest_atoms_Å": ["Al 0.00 -0.93 1.32", "O 0.00 0.77 0.95", "O 1.47 -1.79 0.75", "O -1.47 -1.79 0.75", "O 0.00 -1.00 3.13", "O 0.00 -0.99 -1.97", "O 1.86 2.01 -2.05", "O -1.86 2.00 -2.05"]}, "Bader_charges_and_volumes_in_HSE06": "Al +2.55 e and 3.6 Å³; the perfect host's O -1.31 e and 13.4 Å³; the perfect host's Zn +1.31 e and 10.4 Å³", "elastic_dipole_eV": {"HSE06": [1.9, 0.9, 2.5, -0.8, 0.0, 0.0], "DD-r²SCAN": [2.2, 1.1, 2.8, -0.7, 0.0, 0.0], "HSEsol": [1.2, 0.0, 1.7, -0.7, 0.0, 0.0]}, "relaxation_volume_Å3": {"HSE06": 2.0, "DD-r²SCAN": 2.1, "HSEsol": 1.0}, "relaxation_volume_with_the_Fermi_level_at_the_conduction_band_Å3": {"HSE06": 4.6, "DD-r²SCAN": 4.6, "HSEsol": 3.4}, "slopes_of_the_formation_energy": {"meV_per_%_of_biaxial_strain": {"(0 0 1)": {"HSE06": -3, "DD-r²SCAN": -4, "HSEsol": 5}}, "meV_per_%_of_strain_under_uniaxial_stress": {"[1 0 0]": {"HSE06": -8, "DD-r²SCAN": -9, "HSEsol": -7}, "[1 1 0], [0 1 0]": {"HSE06": 3, "DD-r²SCAN": 3, "HSEsol": 6}}}}, {"charge": 0, "net_spin_μB": 1, "structure_in_HSE06": {"point_group_within_0.04_Å": "1", "in_words": "One Al has 4 O at 1.73 to 1.81 Å, and lies on a site of Zn, which in the perfect crystal has 4 neighbours at a mean 1.98 Å. A site of Zn, which in the perfect crystal has 4 neighbours at a mean 1.98 Å, is empty, with 4 O at 2.12 to 2.29 Å from its middle. The host's other largest moves are O by 0.35 Å and O by 0.30 Å. The largest moments, in μB, are 0.83 on O.", "nearest_atoms_Å": ["Al 1.64 -0.01 -0.01", "O 0.33 -0.96 -0.64", "O 1.64 1.70 -0.57", "O 1.64 0.01 1.80", "O 3.16 -0.83 -0.55", "O -1.65 2.02 -0.68", "O -1.65 0.00 2.21", "O -3.51 -1.06 -0.72"]}, "Bader_charges_and_volumes_in_HSE06": "Al +2.55 e and 3.6 Å³", "elastic_dipole_eV": {"HSE06": [0.5, -1.4, -1.5, -0.1, -0.2, -0.4], "DD-r²SCAN": [0.3, -1.5, -1.7, -0.1, -0.2, -0.4], "HSEsol": [0.0, -1.8, -2.0, -0.1, -0.2, -0.4]}, "relaxation_volume_Å3": {"HSE06": -0.9, "DD-r²SCAN": -1.0, "HSEsol": -1.3}, "slopes_of_the_formation_energy": {"meV_per_%_of_biaxial_strain": {"(0 0 1)": {"HSE06": -6, "DD-r²SCAN": -6, "HSEsol": -2}}, "meV_per_%_of_strain_under_uniaxial_stress": {"[1 0 0]": {"HSE06": -15, "DD-r²SCAN": -15, "HSEsol": -14}, "[1 1 0]": {"HSE06": 11, "DD-r²SCAN": 10, "HSEsol": 12}, "[0 1 0]": {"HSE06": 0, "DD-r²SCAN": 0, "HSEsol": 0}}}}, {"charge": -1, "net_spin_μB": 0, "structure_in_HSE06": {"point_group_within_0.1_Å": "1", "in_words": "One Al has 4 O at 1.73 to 1.81 Å, and lies on a site of Zn, which in the perfect crystal has 4 neighbours at a mean 1.98 Å. A site of Zn, which in the perfect crystal has 4 neighbours at a mean 1.98 Å, is empty, with 4 O at 2.18 to 2.32 Å from its middle. The host's other largest moves are O by 0.36 Å and O by 0.33 Å.", "nearest_atoms_Å": ["Al 1.64 -0.01 -0.01", "O 0.35 -0.97 -0.64", "O 1.64 1.70 -0.56", "O 1.64 0.01 1.80", "O 3.16 -0.83 -0.55", "O -1.64 2.08 -0.69", "O -3.44 -1.03 -0.69", "O -1.63 0.02 2.33"]}, "Bader_charges_and_volumes_in_HSE06": "Al +2.55 e and 3.6 Å³", "elastic_dipole_eV": {"HSE06": [-1.3, -2.8, -3.3, 0.0, -0.1, -0.2], "DD-r²SCAN": [-1.9, -3.3, -4.0, 0.0, -0.1, -0.2], "r²SCAN": [-2.8, -4.0, -4.6, 0.0, -0.1, -0.2], "HSEsol": [-1.7, -3.0, -3.7, 0.0, -0.1, -0.2]}, "relaxation_volume_Å3": {"HSE06": -2.8, "DD-r²SCAN": -3.1, "r²SCAN": -4.1, "HSEsol": -2.8}, "relaxation_volume_with_the_Fermi_level_at_the_conduction_band_Å3": {"HSE06": -5.4, "DD-r²SCAN": -5.6, "r²SCAN": -5.7, "HSEsol": -5.2}, "slopes_of_the_formation_energy": {"meV_per_%_of_biaxial_strain": {"(0 0 1)": {"HSE06": 10, "DD-r²SCAN": 10, "r²SCAN": 21, "HSEsol": 9}}, "meV_per_%_of_strain_under_uniaxial_stress": {"[1 0 0]": {"HSE06": -8, "DD-r²SCAN": -7, "r²SCAN": -3, "HSEsol": -7}, "[1 1 0]": {"HSE06": 10, "DD-r²SCAN": 10, "r²SCAN": 12, "HSEsol": 9}, "[0 1 0]": {"HSE06": 6, "DD-r²SCAN": 5, "r²SCAN": 8, "HSEsol": 5}}}}], "levels": [{"transition": "(+1/0)", "notes": ["These charges' lowest forms are different centres, on unlike sites, along unlike axes or with their parts exchanged. So this level and its shifts hold only if the defect can move from one to the other."], "above_the_valence_band_eV": {"HSE06": 0.43, "DD-r²SCAN": 0.89, "HSEsol": 0.32}, "growth_of_its_distance_from_the_valence_band_meV_per_GPa": {"HSE06": -18, "DD-r²SCAN": -19, "HSEsol": -15}, "growth_of_its_distance_from_the_conduction_band_meV_per_GPa": {"HSE06": 34, "DD-r²SCAN": 35, "HSEsol": 29}}, {"transition": "(0/-1)", "above_the_valence_band_eV": {"HSE06": 0.83, "DD-r²SCAN": 1.31, "HSEsol": 0.72}, "growth_of_its_distance_from_the_valence_band_meV_per_GPa": {"HSE06": -12, "DD-r²SCAN": -13, "HSEsol": -9}, "growth_of_its_distance_from_the_conduction_band_meV_per_GPa": {"HSE06": 28, "DD-r²SCAN": 29, "HSEsol": 24}}], "agreement_of_the_methods": "Each of the defect's volumes and slopes has 3 to 4 methods. Of the 14 that aren't close to zero, they agree on every sign, and their range is a median 24% of the largest size. They agree on the order of the charges' volumes.", "series_in_HSE06": {"hydrostatic_pressure": {"volume_change_%": [-1.5, 0.0, 1.5], "pressure_GPa": [2.25, 0.0, -2.1], "band_gap_eV": [2.559, 2.524, 2.489], "charge_+1": {"change_in_formation_energy_meV": [16, 0, -35], "the_same_at_the_conduction_band_meV": [51, 0, -70], "mean_distance_from_Al_to_its_4_nearest_O_Å": [1.783, 1.79, 1.796], "mean_distance_from_an_empty_site_of_Zn_to_its_neighbours_Å": [2.166, 2.21, 2.25]}, "charge_0": {"change_in_formation_energy_meV": [-22, 0, 4], "mean_distance_from_Al_to_its_4_nearest_O_Å": [1.781, 1.787, 1.793], "mean_distance_from_an_empty_site_of_Zn_to_its_neighbours_Å": [2.179, 2.224, 2.267]}, "charge_-1": {"change_in_formation_energy_meV": [-47, 0, 30], "mean_distance_from_Al_to_its_4_nearest_O_Å": [1.779, 1.786, 1.792], "mean_distance_from_an_empty_site_of_Zn_to_its_neighbours_Å": [2.211, 2.252, 2.294]}, "(+1/0)_between_different_centres_above_the_valence_band_eV": [0.39, 0.428, 0.466], "(0/-1)_above_the_valence_band_eV": [0.809, 0.834, 0.86]}, "biaxial_strain_on_(0 0 1)": {"strain_%": [-2.0, -1.0, 0.0, 1.0, 2.0], "stress_GPa": [-4.88, -2.39, 0.0, 2.27, 4.43], "volume_change_per_unit_strain": 1.04, "band_gap_eV": [2.508, 2.519, 2.524, 2.523, 2.516], "rise_of_the_valence_top_beyond_its_mean_slope_meV": [2, 1, 0, 1, 3], "charge_+1": {"change_in_formation_energy_meV": [-39, -8, 0, -13, -45], "the_same_at_the_conduction_band_meV": [-55, -13, 0, -14, -53], "mean_distance_from_Al_to_its_4_nearest_O_Å": [1.778, 1.784, 1.79, 1.796, 1.802], "mean_distance_from_an_empty_site_of_Zn_to_its_neighbours_Å": [2.143, 2.176, 2.21, 2.242, 2.275]}, "charge_0": {"change_in_formation_energy_meV": [-30, -4, 0, -16, -52], "mean_distance_from_Al_to_its_4_nearest_O_Å": [1.779, 1.783, 1.787, 1.791, 1.796], "mean_distance_from_an_empty_site_of_Zn_to_its_neighbours_Å": [2.151, 2.187, 2.224, 2.263, 2.302]}, "charge_-1": {"change_in_formation_energy_meV": [-61, -20, 0, -2, -24], "mean_distance_from_Al_to_its_4_nearest_O_Å": [1.778, 1.782, 1.786, 1.79, 1.795], "mean_distance_from_an_empty_site_of_Zn_to_its_neighbours_Å": [2.18, 2.215, 2.252, 2.292, 2.33]}, "(+1/0)_between_different_centres_above_the_valence_band_eV": [0.437, 0.431, 0.428, 0.425, 0.42], "(0/-1)_above_the_valence_band_eV": [0.803, 0.819, 0.834, 0.849, 0.862]}, "uniaxial_stress_along_[1 0 0]_unless_another_is_named": {"strain_%": [-1.0, 0.0, 1.0], "stress_GPa": [-1.33, 0.0, 1.3], "volume_change_per_unit_strain": 0.29, "band_gap_eV": [2.506, 2.524, 2.507], "rise_of_the_valence_top_beyond_its_mean_slope_meV": [17, 0, 16], "charge_+1": {"direction": ["[1 1 0]", null, "[1 0 0]"], "change_in_formation_energy_meV": [12, 0, 6], "the_same_at_the_conduction_band_meV": [-7, 0, -11], "mean_distance_from_Al_to_its_4_nearest_O_Å": [1.788, 1.79, 1.791], "mean_distance_from_an_empty_site_of_Zn_to_its_neighbours_Å": [2.201, 2.21, 2.22]}, "charge_0": {"direction": ["[1 1 0]", null, "[1 0 0]"], "change_in_formation_energy_meV": [-13, 0, -18], "mean_distance_from_Al_to_its_4_nearest_O_Å": [1.786, 1.787, 1.787], "mean_distance_from_an_empty_site_of_Zn_to_its_neighbours_Å": [2.213, 2.224, 2.238]}, "charge_-1": {"direction": ["[1 1 0]", null, "[1 0 0]"], "change_in_formation_energy_meV": [-29, 0, -27], "mean_distance_from_Al_to_its_4_nearest_O_Å": [1.784, 1.786, 1.786], "mean_distance_from_an_empty_site_of_Zn_to_its_neighbours_Å": [2.244, 2.252, 2.267]}, "(+1/0)_between_different_centres_above_the_valence_band_eV": [0.403, 0.428, 0.404], "(0/-1)_above_the_valence_band_eV": [0.818, 0.834, 0.825]}}, "run_times": ["HSE06 relaxation and search for lower states of the perfect supercell, in the DFT code (300 atoms): 42 s on one H200.", "HSE06 relaxation and search for lower states, in the DFT code, 3 runs (299 atoms): 59 to 72 s each on one H100.", "HSE06 relaxations and searches for lower states under strain of the perfect supercell, in the DFT code, 4 runs (300 atoms): 83 to 149 s each on one H200.", "HSE06 relaxations and searches for lower states under strain, in the DFT code, 3 runs (299 atoms): 342 to 489 s each on one H100.", "DD-r²SCAN relaxation and search for lower states of the perfect supercell, in the DFT code (300 atoms): 66 s on one H200.", "DD-r²SCAN relaxation and search for lower states, in the DFT code, 3 runs (299 atoms): 75 to 125 s each on one H100.", "r²SCAN relaxation and search for lower states of the perfect supercell, in the DFT code (300 atoms): 86 s on 32 vCPUs (AMD EPYC).", "r²SCAN relaxation and search for lower states, in the DFT code, 3 runs (299 atoms): 95 to 757 s each on 32 vCPUs (AMD EPYC, Intel Xeon).", "HSEsol relaxation and search for lower states of the perfect supercell, in the DFT code (300 atoms): 69 s on one H100.", "HSEsol relaxation and search for lower states, in the DFT code, 3 runs (299 atoms): 70 to 109 s each on one H100."]}